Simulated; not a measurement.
{"formula": "SrBi3", "space_group": "C2/m", "property": "Bader charges", "method": {"name": "r²SCAN+rVV10, with Bader's analysis of the density", "program": "our DFT code", "known_error": "In our tests on over 100 crystals, our DFT code's and VASP's mean charges of an element differed by 0.01 e in the median, and by about 0.3 e at most, in perchlorates, where our DFT code's match a calculation with all the electrons."}, "notes": ["Sites are numbered by element in the order of the structure's list, and are given only where an element's atoms differ by 0.05 e or more.", "A Bader charge is not an oxidation state: in a salt it's usually smaller, and in an alloy it also counts how the atoms share the space.", "Our own script averages the atoms' charges, and gives any maximum of the density on a bond between two like atoms of a non-metal or metalloid to those atoms.", "Electrons between the atoms, as in an electride, count as an atom's unless the density has a maximum there.", "The values leave out spin–orbit coupling."], "structure": {"cell": {"a": 10.611, "b": 8.59, "c": 6.537, "beta": 111.62}, "sites": [["Sr", "4i", 0.1626, 0, 0.2998], ["Bi", "4i", 0.4685, 0, 0.7571], ["Bi", "8j", 0.1376, 0.208, 0.778]], "relaxed_in": "r²SCAN+rVV10", "starting_structure": "a guess, made by putting other elements into a structure that a learned potential had relaxed, and scaling its cell"}, "values": {"mean_charges_e": {"Sr": 1.38, "Bi": -0.46}, "charges_of_unlike_sites_e": {"Bi1": -0.14, "Bi2": -0.62}, "mean_basin_volumes_Å3": {"Sr": 21.6, "Bi": 39.0}}, "ground_state": {"method": "r²SCAN+rVV10", "program": "our DFT code", "energy_above_hull_meV_per_atom": 39, "magnetic_order": "none"}, "run_times": {"this_property": ["Our DFT code, r²SCAN+rVV10 single point with Bader charges (8 atoms, 336 k-points): 8 s on 16 vCPUs (AMD EPYC)."]}}